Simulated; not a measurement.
{"reaction": "AlH(CH3)2 + N2H4 → Al(NH2NH)(CH3)2 + H2", "what": "Protolysis in the gas: the NH2NH of N2H4 takes the place of H on Al, and that leaves with its H.", "about": "One reaction of two uncharged molecules in the gas. The first is a precursor for atomic layer or chemical vapour deposition, a fragment of one or the product of its earlier exchanges, and the other a co-reactant, etchant, by-product or radical that it may meet. Such reactions run where doses overlap, and are only analogues of those on a surface. The reaction was listed by rule, so the same pair may react faster in another way, and its molecules may never have been made. Each is taken as a monomer, though some, such as BH3 and many of Al's, dimerise. Formulas show which atoms are joined, and no multiple bonds.", "method": {"program": "PySCF 2.15.1, in Gaussian basis sets with density fitting. Elements beyond Kr have scalar-relativistic core potentials, and lighter ones no relativity.", "search": "The learned potential OrbMol-v2 searched each molecule's shapes, conformers and spins. It sought the path from random guesses with the bonds half made, and by drawing the free molecules together, and followed each saddle down on both sides. Isomers of one complex are taken to interconvert freely.", "structures": "The lowest few forms of each molecule and the lowest path's saddles were relaxed in ωB97X-D3(BJ), in def2-TZVP with def2-SVP on C and H. So were that path's intermediates, and the reactants' complex and the deepest one where the potential binds them by over 34 kJ/mol, in one whole spin. That functional also gave the harmonic vibrations (by finite differences), the dipoles, the Mayer bond orders and the Hirshfeld charges, whose free atoms are spherical, spin-restricted Hartree–Fock ones.", "energies": "Single points on those structures in def2-TZVPD, with no counterpoise correction. ωB97M-V is the main method, and each molecule has the spin that is lowest in it. Open shells are unrestricted, and so is a singlet saddle, pair's complex or molecule with a partly filled d shell, where ωB97X-D3(BJ) finds that lower. Those states were tested for stability only in that functional, from which the others start. The d⁰ molecules of Cr, Ru and Os were tested too, unless a doubt says otherwise, but are taken as open shells only where all four functionals prefer that by 8 kJ/mol or more, since exact exchange favours it. Other singlet molecules are restricted and untested. r²SCAN has no exact exchange, and usually puts barriers too low. Spin–orbit coupling is left out, but for the levels of free O, OH and halogen atoms, which are from separate first-order PBE0 runs in our DFT code.", "CCSD(T)": "On restricted Hartree–Fock orbitals with a frozen core, in def2-TZVPP, plus MP2's change on going to def2-QZVPP. It isn't extrapolated to a complete basis. Transition metals' outer s and p shells, and the d shells of Ga to Br and In to I, are correlated in these valence bases with no counterpoise correction, which overbinds their saddles and complexes (by up to 26 kJ/mol, or 39%, in a few tests in MP2).", "thermal_terms": "Ideal gases at 1 bar, of rigid rotors with unscaled harmonic vibrations, each in one conformer. The entropy of modes under about 100 cm⁻¹ is damped by Grimme's formula. All the methods share these terms.", "rates": "Transition-state theory from the free reactants over each saddle, with Eckart's tunnelling. That is in series with their meeting, as hard spheres 5 Å across, and with the products' parting, by detailed balance with such a meeting (or for a single product, with its falling apart at kT/h). They're forward rates, in the limit of high pressure, with any complex in a steady state. An error of 10 kJ/mol changes one eightfold at 300 °C. The shared entropies' error can be tenfold too, and isn't in the spread."}, "known_errors": ["Against measurements on small molecules, ωB97M-V missed three of our five marks. Its reaction enthalpies are off by 7 kJ/mol on average (8%) in 27 cases with no transition metal, which passed, and by 20 (24%) in 14 with one, which missed. Its 16 rates of abstraction are off threefold on average, which passed. Its 12 other rates are off twentyfold, and their changes between like cases by 106%, which missed. The worst are its only two of transition metals: Ti(NMe2)4 with NH3 is ten million times too slow, for no known reason, and Fe(CO)4 with H2, which changes spin, 20,000 times too fast. Its 20 activation energies are off by 7 kJ/mol (42%), which missed. In that order CCSD(T), which lacks that Ti case, is off by 6%, 16%, elevenfold, eightfold and 21%. Four more cases have no calculated rate. Nearly all the rates are of silanes and germanes, and none is of Mo, W, Ru, Rh or Ir, nor of an exchange between centres, a silylation, an addition to an oxo or a transfer of O.", "In 47 random cases with a rate, most of them small, a separate search from other random starts gave one over ten times higher in 1 (2%), by 300,000 times, and over ten times lower in 2.", "DFT refines only the potential's lowest saddle for a stage, unless that fails. "], "molecules": {"AlH(CH3)2": {"spin": "singlet", "reacting_bonds": ["Al–H 1.59 Å, order 0.94"], "charges_e": ["Al +0.55"], "dipole_D": 0.75, "symmetry_number": 2}, "N2H4": {"spin": "singlet", "reacting_bonds": ["H–N 1.02 Å, order 0.99"], "dipole_D": 2.04, "symmetry_number": 2}, "Al(NH2NH)(CH3)2": {"spin": "singlet", "reacting_bonds": ["Al–N 1.84 Å, order 0.86; summed over that group's 2 donor atoms, 1.37"], "charges_e": ["Al +0.52"], "dipole_D": 2.79, "symmetry_number": 1}, "H2": {"spin": "singlet", "reacting_bonds": ["H–H 0.76 Å, order 1.00"], "dipole_D": 0.0, "symmetry_number": 2}}, "reaction_enthalpy_at_298_K_kJ_mol": {"ωB97M-V": -88.6, "PW6B95-D3(BJ)": -90.4, "PBE0-D3(BJ)": -84.0, "r²SCAN-D4": -98.7, "CCSD(T)": -92.0, "range": "14.7 kJ/mol, 16% of their mean size", "signs": "agree"}, "of_which_zero_point_kJ_mol": -15.7, "reaction_entropy_at_298_K_J_mol_K": -48.6, "ωB97M-V_reaction_free_energy_at_1_bar_kJ_mol": {"100 °C": -70.7, "200 °C": -66.7, "300 °C": -63.2, "400 °C": -60.0}, "paths": [{"whole_spin": "singlet", "tries": 152, "path": "The lowest found. A lower one may exist.", "stages": [{"saddle_between": "the reactants' complex and the products' complex, by descents on the potential, whose saddle is like this one", "imaginary_mode_cm-1": "1247i", "enthalpy_over_the_free_reactants_at_298_K_kJ_mol": {"ωB97M-V": 1.8, "PW6B95-D3(BJ)": -0.5, "PBE0-D3(BJ)": -11.0, "r²SCAN-D4": -22.6, "CCSD(T)": 3.6, "range": "26.2 kJ/mol, of values near zero", "signs": "differ"}, "of_which_zero_point_kJ_mol": -3.8, "entropy_at_298_K_J_mol_K": -162.6, "parting": ["Al–H 1.86 Å, order 0.43", "H–N 1.40 Å, order 0.28"], "forming": ["Al–N 1.91 Å, order 0.73; summed over that group's 2 donor atoms, 0.79", "H–H 1.00 Å, order 0.49"], "other_bonds_between_the_two": ["Al–H 1.80 Å, order 0.23"], "charge_on_the_first_reactants_atoms_e": 0.01, "structure_Å": "Al 0.00 0.00 0.00; C 1.91 -0.26 -0.29; H 2.50 0.20 0.52; H 2.25 0.20 -1.23; H 2.18 -1.33 -0.33; C -0.95 1.71 0.03; H -0.71 2.27 0.95; H -0.65 2.34 -0.82; H -2.04 1.59 -0.02; H -0.87 -1.13 -1.18; N -2.03 -1.14 1.77; H -2.78 -1.42 1.14; H -2.16 -0.15 1.96; N -0.77 -1.34 1.12; H -0.24 -2.02 1.65; H -0.93 -1.51 -0.26"}], "lowest_complexes_found": [{"what": "the reactants' complex", "enthalpy_over_the_free_reactants_at_298_K_kJ_mol": {"ωB97M-V": -109.2, "PW6B95-D3(BJ)": -107.6, "PBE0-D3(BJ)": -111.8, "r²SCAN-D4": -114.3, "range": "6.7 kJ/mol, 6% of their mean size", "signs": "agree"}, "entropy_at_298_K_J_mol_K": -160.9, "parting": ["Al–H 1.62 Å, order 0.91", "H–N 1.02 Å, order 0.97"], "forming": ["Al–N 2.08 Å, order 0.49", "H–H 2.20 Å, order 0.03"], "charge_on_the_first_reactants_atoms_e": -0.29}]}], "rates": {"°C": [100, 200, 300, 400], "log10_rate_constant_cm3_per_molecule_and_s": {"ωB97M-V": [-14.9, -14.7, -14.6, -14.4], "PW6B95-D3(BJ)": [-14.7, -14.6, -14.4, -14.3], "PBE0-D3(BJ)": [-13.4, -13.5, -13.5, -13.5], "r²SCAN-D4": [-11.7, -12.2, -12.4, -12.6], "CCSD(T)": [-15.1, -14.9, -14.7, -14.5], "range": [3.4, 2.7, 2.3, 1.9]}, "ωB97M-V_log10_chance_per_collision": [-5.6, -5.5, -5.3, -5.2], "ωB97M-V_limited_at_300_°C_by": "a saddle", "ωB97M-V_tunnelling_factor_at_the_highest_saddle": [1.6, 1.4, 1.3, 1.2]}, "run_times": ["search over shapes, conformers and spins, with the learned potential OrbMol-v2, 4 runs (2 to 14 atoms): 12 to 37 s each on 4 vCPUs (AMD EPYC, Intel Xeon).", "ωB97X-D3(BJ) relaxations and vibrations, and single points in four functionals, in PySCF, 3 runs (2 to 10 atoms): 8 to 106 s each on 4 vCPUs (AMD EPYC).", "ωB97X-D3(BJ) relaxations and vibrations, and single points in four functionals, in PySCF (14 atoms): 280 s on 8 vCPUs (AMD EPYC).", "search for a reaction's path, with the learned potential OrbMol-v2, 2 runs (16 atoms): 220 to 549 s each on 16 vCPUs (AMD EPYC, Intel Xeon).", "ωB97X-D3(BJ) saddle search and vibrations, and single points in four functionals, in PySCF (16 atoms): 450 s on 8 vCPUs (AMD EPYC).", "ωB97X-D3(BJ) relaxation of a complex, its vibrations, and single points in four functionals, in PySCF (16 atoms): 451 s on 8 vCPUs (AMD EPYC).", "CCSD(T) in a triple-zeta basis, and MP2 in that and a quadruple-zeta one, in PySCF (16 atoms): 927 s on 16 vCPUs (Intel Xeon).", "CCSD(T) in a triple-zeta basis, and MP2 in that and a quadruple-zeta one, in PySCF, 3 runs (2 to 10 atoms): 4 to 158 s each on 4 vCPUs (AMD EPYC).", "CCSD(T) in a triple-zeta basis, and MP2 in that and a quadruple-zeta one, in PySCF (14 atoms): 410 s on 8 vCPUs (AMD EPYC)."]}